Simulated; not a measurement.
{"formula": "LiTi2(AsO4)3", "space_group": "R-3c", "property": "effective masses", "method": {"name": "r²SCAN without spin–orbit coupling or phonons, as the bare bands' conductivity masses, averaged over each edge's carriers at 300 K", "program": "The DFT code and BoltzTraP2 26.3.1"}, "notes": ["A carrier's mass is the harmonic mean over directions.", "The distance to the next band is the least at one k-point, among the states within 0.1 eV of the edge.", "The remaining notes are on the crystal's structure and ground state.", "The gap in r²SCAN is typically 20 to 30% too narrow, by our tests."], "caution": "Some of these results are doubtful; see the notes after them.", "structure": {"cell": {"a": 8.893, "c": 21.11}, "sites": [["Li", "6b", 0, 0, 0], ["Ti", "12c", 0, 0, 0.1388], ["As", "18e", 0.2918, 0, 0.25], ["O", "36f", 0.0004, 0.1821, 0.3147], ["O", "36f", 0.0213, 0.1779, 0.9236]], "relaxed_in": "r²SCAN", "starting_structure": "a guess, made by putting other elements into another crystal's structure, and relaxing or resizing it with learned potentials"}, "values": {"electron_mass_mₑ": 3.5, "electron_masses_by_direction_mₑ": {"in the ab plane": 3.7, "along c": 3.2}, "electron_density_of_states_mass_mₑ": 3.8, "effective_density_of_conduction_states_at_300_K_per_cm3": 1.9e+20, "conduction_bottom_at": "Γ", "distance_to_the_next_conduction_band_eV": 0.16, "hole_mass_mₑ": 2.3, "hole_masses_by_direction_mₑ": {"in the ab plane": 1.7, "along c": 6.6}, "hole_density_of_states_mass_mₑ": 2.6, "effective_density_of_valence_states_at_300_K_per_cm3": 1.1e+20, "valence_top_at": "Γ", "distance_to_the_next_valence_band_eV": 0.04}, "ground_state": {"method": "r²SCAN", "program": "dft", "energy_above_hull_meV_per_atom": 0, "magnetic_order": "none"}, "notes_on_the_results": {"on_the_method": {"known_error": "We have no test on bands as narrow as its electrons', whose masses depend strongly on the functional, and whose real carriers often hop as small polarons, while in our tests the holes' masses of nine semiconductors were 13% off HSE06's."}}, "run_times": {"this_property": ["r²SCAN single point with band energies, 5 runs (36 atoms, 3×3×3 k-mesh): from 8 s (bands at 19 k-points) to 73 s (bands at 121 k-points) on 16 vCPUs (Intel Xeon), summing to 4.3 min.", "BoltzTraP2, band interpolation and Boltzmann transport (36 atoms, 9 bands, 239 irreducible k-points): 6 s on 4 vCPUs (Intel Xeon).", "Together these used 70 vCPU-minutes."]}}